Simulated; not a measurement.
{"formula": "Ba3Lu2WO9", "space_group": "P-3m1", "property": "band gap", "method": {"name": "HSE06, without phonons or spin–orbit coupling, but for the values that name the coupling", "program": "dft", "known_error": "In our tests on 25 oxides of early transition metals to which it gave 2 to 4 eV, HSE06 missed the measured gap, mostly an edge of absorption, by 0.4 eV on average, and was usually too wide."}, "notes": ["The change that spin–orbit coupling makes to the gap is from HSE06 made self-consistent with it."], "values": {"band_gap_eV": 3.84, "gap_type": "direct", "valence_top_at": "Γ", "conduction_bottom_at": "Γ", "least_direct_gap_eV": 3.84, "band_gap_with_spin_orbit_eV": 3.71, "least_direct_gap_with_spin_orbit_eV": 3.71}, "structure": {"cell": {"a": 5.965, "c": 7.3}, "sites": [["Ba", "1a", 0, 0, 0], ["Ba", "2d", "1/3", "2/3", 0.3176], ["Lu", "2d", "1/3", "2/3", 0.8326], ["W", "1b", 0, 0, 0.5], ["O", "3e", 0.5, 0, 0], ["O", "6i", 0.1533, 0.8467, 0.6509]], "relaxed_in": "r²SCAN", "starting_structure": "a guess, made by putting other elements into another crystal's structure, and relaxing or resizing it with learned potentials"}, "ground_state": {"method": "r²SCAN", "program": "dft", "energy_above_hull_meV_per_atom": 0, "band_gap_eV": 2.64, "band_gap_with_spin_orbit_eV": 2.37, "magnetic_order": "none"}, "run_times": {"this_property": ["HSE06 single point with band energies (15 atoms, 4×4×4 k-mesh, bands at 1 k-point): 43 s on 16 vCPUs (Intel Xeon).", "HSE06 single point (15 atoms, 18 k-points): 13 s on 16 vCPUs (Intel Xeon).", "HSE06+SOC single point (15 atoms, 18 k-points): 1.9 min on 16 vCPUs (Intel Xeon).", "Together these used 46 vCPU-minutes."]}}